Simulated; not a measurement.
{"what": "One Xe atom of 25 eV hits bare Si(100), with buckled dimers (p(2×2)), along the normal, as an ion from a plasma would", "aimed_at": "a point 0.1 Å from the highest Si atom", "series": "Other records change one of the energy, the projectile, the angle, the aim and the surface.", "method": "Born–Oppenheimer dynamics on r²SCAN forces from plane-wave PAW DFT in VASP, at a cutoff of 400 eV, with the PAW files Si_GW, H_GW and Xe_GW, the Γ point, Gaussian smearing of 0.08 eV and no dipole correction. Our script moved the atoms by velocity Verlet, with a varying time step. The slab was relaxed in r²SCAN, to forces of 0.04 eV/Å, and starts at rest, with no thermal or zero-point motion. The Xe arrives as a neutral atom with 25 eV far from the surface, and stands for an ion that has been neutralised on its way in. The atoms at the slab's back are on weak springs, with friction and a mass of at least 16 daltons, so that they take up the shock as a deep solid would. Atoms over 6.1 Å to the side of the first contact have a weaker friction, which takes up what would have spread sideways, unless the projectile has touched them or they're off their sites. Spin-polarised states are tried as atoms come loose. They're also tried every 70 steps while a bond is broken. If a trial's state is lower, and the atom or group that gains the moment is loose, that gets the difference back as motion, having been pulled back by too high a state. Otherwise the difference is lost. Whatever comes clear of the slab is taken out of the cell, and its energy is corrected for the rest of its way by calculating it and the slab apart. The run ends 60 fs after the last atom had 1 eV or was on its way out, or at a limit of time or steps. It goes on for up to 510 fs after the hardest collision while a halogen, or a projectile heavier than He, is driven in and most of the energy is potential, since it may then rebound. If a bond has changed, an atom other than H is over 2 Å from its place, or the slab has gained or lost an atom, it's then relaxed with its back held, which is a sudden quench.", "surface": "The slab was cut from the bulk crystal, with 7 atomic layers and an H-capped back. The lowest 2 layers and their H are held. The p(2×2) buckling stands in for the real face's closely related c(4×2). For this impact it was repeated sideways, to 2 times the area and thickened by 2.7 Å of its crystal. The cell is Si₁₄₄H₃₂, over 236 Å², and 11.9 Å thick. Here only 64 atoms count as its back, and the rest are free.", "known_errors": "This is one trajectory, and no yield or mean. The first collision changes smoothly with the aim and the energy, but what leaves and what damage stays can change wholly with a shift of a few tenths of an Å, as a real surface's vibrations would bring. The surface is undamaged, where one under a plasma is soon disordered. The electrons stay in their ground state, so an ion's neutralisation energy and any heating of the electrons are left out. Along the part of its path that lies no more than 1 Å outside the slab, Lindhard and Scharff's formula puts the projectile's loss to them at 0.9 eV (3% of its energy), which is only a rough guide for so slow an atom. The usual cells' sizes and frictions were tested with the learned potential NEP89 and a ZBL repulsion, on 780 impacts of Ar at 25 to 75 eV on 13 surfaces, against cells of about 800 to 1,500 atoms, which for the amorphous ones were wider but no deeper. The projectile's fate was the same in 97%, and the energy that it kept differed by a mean 0.4% of the impact's. Where either cell lost an atom off its top, both lost as many in about 70%. The counts of broken bonds differed by 28% of their mean. This sort of impact hasn't been checked against measurements.", "depths": "Depths count down from the host's top, which is the highest atom of its own elements in the slab at rest, outside any loose molecule, and are negative above that. Bonds are judged by distance.", "first_atoms_near_the_line_of_flight_in_r²SCAN": [{"atom": "Si", "depth_Å": 0.01, "off_the_line_by_Å": 0.1, "bonded_to": "3 Si", "its_shortest_bond_Å": 2.32}, {"atom": "Si", "depth_Å": 1.45, "off_the_line_by_Å": 1.82, "bonded_to": "4 Si", "its_shortest_bond_Å": 2.33}, {"atom": "Si", "depth_Å": 1.45, "off_the_line_by_Å": 1.99, "bonded_to": "4 Si", "its_shortest_bond_Å": 2.33}, {"atom": "Si", "depth_Å": 4.31, "off_the_line_by_Å": 1.22, "bonded_to": "4 Si", "its_shortest_bond_Å": 2.33}], "outcome_in_r²SCAN": "The Xe is reflected, and keeps 3.41 eV (13.7% of its energy). Nothing else leaves within 593 fs. Once relaxed, atoms of the slab that have moved by over 1 Å: 3 Si (the deepest began 4.3 Å beneath the host's top), of which 1 took a like atom's place. The furthest move is 4.67 Å. Bonds between its remaining atoms that are broken: 5 Si–Si. New ones: 11 Si–Si (2.35 to 2.70 Å).", "the_trajectory_in_r²SCAN": {"fs": 593, "steps": 213, "the_projectile's_greatest_depth_Å": 2.11, "its_closest_approaches_Å": {"Si": 2.06}, "falls_to_a_lower_electronic_state": ["0.13 eV at 168 fs", "0.07 eV at 380 fs"], "what_came_clear": [{"what": "Xe", "through": "the top", "clear_after_fs": 533, "kinetic_energy_far_away_eV": 3.41, "degrees_from_the_normal": 4, "turned_by_degrees": 176, "cost_of_the_rest_of_its_way_when_taken_out_eV": 0.04}], "greatest_kinetic_energy_of_one_of_the_slab's_atoms_eV": {"Si": {"in_the_trajectory": 9.44, "from_a_head-on_collision_of_two_free_atoms": 14.52}}, "where_the_energy_is_at_the_end_eV": {"the_motion_of_all_that_left": 3.41, "the_motion_of_all_that_stayed": 4.82, "potential_energy": 8.79, "taken_up_by_friction": 7.83, "lost_in_changes_of_electronic_state": 0.2, "lost_by_the_total's_error": -0.06}, "some_steps": {"columns": ["fs", "the projectile's depth, Å", "its kinetic energy, eV", "its nearest atom, Å", "the slab's kinetic energy, eV", "the potential energy, eV"], "rows": [[1.3, -4.17, 25.0, "Si 4.18", 0.0, 0.0], [11.6, -3.55, 24.89, "Si 3.56", 0.0, 0.11], [22.4, -2.9, 24.29, "Si 2.93", 0.02, 0.68], [33.4, -2.25, 22.58, "Si 2.38", 0.35, 2.06], [45.1, -1.61, 17.64, "Si 2.06", 3.29, 4.07], [47.6, -1.48, 16.07, "Si 2.06", 4.71, 4.22], [59.4, -0.97, 10.99, "Si 2.35", 10.44, 3.56], [75.9, -0.35, 8.17, "Si 2.96", 9.18, 7.64], [153.5, 1.61, 1.54, "Si 2.73", 6.23, 17.08], [278.4, 1.74, 1.0, "Si 2.73", 6.21, 15.39], [422.4, -0.76, 2.78, "Si 3.40", 5.5, 12.0], [509.4, -2.65, 3.46, "Si 4.03", 4.88, 10.35], [551.4, null, null, null, 4.81, 9.63], [593.4, null, null, null, 4.83, 8.79]]}}, "the_hardest_collision": {"about": "The step with the greatest force on the projectile, before anything had left. Its potential energy counts from the slab at rest and the projectile far away, and is a single point in each method on r²SCAN's structures. ", "fs": 47.6, "depth_Å": -1.48, "nearest_atom": "Si", "distance_Å": 2.06, "r²SCAN_force_eV_per_Å": 12.6, "the_projectile's_kinetic_energy_eV": 16.07, "potential_energy_eV": {"r²SCAN": 4.21, "r²SCAN+rVV10": 4.02, "PBEsol": 3.67, "RPBE": 4.64}, "the_methods'_spread": "0.97 eV, which is 4% of the impact's energy"}, "afterwards": {"about": "The slab was relaxed in r²SCAN to forces of 0.05 eV/Å, which can leave a few tenths of an eV of strain. The lasting energy is that of this slab, and of each atom or group that was taken out, relaxed and at rest, over the untouched slab's and the free projectile's. The other methods' are single points on r²SCAN's structures. One k-point couples the damage to its periodic images, so each method's value includes +1.35 eV, by which a shifted 2×2 mesh changes r²SCAN's on the same structures.", "lasting_energy_eV (negative is downhill)": {"r²SCAN": 6.15, "r²SCAN+rVV10": 6.01, "PBEsol": 4.31, "RPBE": 5.59}, "methods_on_its_sign": "they agree", "starting_places_with_no_like_atom_within_1_Å": "2 Si", "the_furthest_moves_of_over_1_Å": ["Si from 0.79 -0.92 -4.31 to 3.61 -3.74 -6.75", "Si from -0.09 -0.03 -0.01 to 0.74 -0.93 -4.10", "Si from 1.47 -1.60 -0.71 to 0.82 -1.25 -1.52"]}, "tests": [{"test": "The whole impact again in PBEsol, on the slab relaxed in that at the same lattice", "outcome": "The Xe is reflected, and keeps 1.46 eV (5.9% of its energy). Nothing else leaves within 652 fs. Once relaxed, atoms of the slab that have moved by over 1 Å: 8 Si (the deepest began 5.6 Å beneath the host's top), of which 3 took a like atom's place. The furthest move is 4.50 Å. Bonds between its remaining atoms that are broken: 12 Si–Si. New ones: 19 Si–Si (2.34 to 2.73 Å).", "the_projectile's_greatest_depth_Å": 2.24, "the_fastest_recoil_eV": 10.11}, {"test": "The whole impact again in RPBE, on the slab relaxed in that at the same lattice", "outcome": "The Xe is reflected, and keeps 4.39 eV (17.6% of its energy). Nothing else leaves within 639 fs. Once relaxed, atoms of the slab that have moved by over 1 Å: 3 Si (the deepest began 4.4 Å beneath the host's top), of which 1 took a like atom's place. The furthest move is 4.62 Å. Bonds between its remaining atoms that are broken: 6 Si–Si. New ones: 11 Si–Si (2.33 to 2.76 Å).", "the_projectile's_greatest_depth_Å": 2.22, "the_fastest_recoil_eV": 9.28}], "starting_structure": {"about": "36 atoms at and beneath the first contact, relaxed in r²SCAN. All places are in Cartesian Å, with x and y from the aim, and z from the host's top. The line of flight crosses x = y = 0 at z = -0.01.", "cell": [[10.872, 10.872, 0.0], [-10.872, 10.872, 0.0], [0.0, 0.0, 25.9]], "r²SCAN_gap_on_these_k-points_eV": 0.43, "atoms": ["Si 4.44 0.87 0.00", "Si -1.00 -4.56 0.00", "Si -1.00 6.31 0.00", "Si -6.43 0.87 0.00", "Si -0.09 -0.03 -0.01", "Si -3.97 3.84 -0.70", "Si 1.47 -1.60 -0.71", "Si 2.88 2.43 -0.71", "Si -2.56 -3.00 -0.71", "Si 0.66 -3.66 -1.43", "Si -4.78 1.78 -1.43", "Si 6.10 1.78 -1.43", "Si 3.53 -0.79 -1.44", "Si -1.91 4.65 -1.43", "Si -1.91 -6.22 -1.43", "Si 0.82 1.62 -1.45", "Si -1.75 -0.95 -1.45", "Si 3.69 4.49 -1.45", "Si -4.62 -3.81 -1.45", "Si -0.55 3.14 -2.67", "Si -3.26 0.42 -2.67", "Si 4.89 -2.30 -2.68", "Si 2.17 -5.02 -2.67", "Si 2.18 0.41 -2.98", "Si -0.54 -2.30 -2.98", "Si 4.90 3.13 -2.98", "Si -3.26 -5.02 -2.98", "Si -1.93 1.80 -4.08", "Si 0.84 4.47 -4.08", "Si -4.60 -0.96 -4.08", "Si 3.51 -3.64 -4.08", "Si 0.79 -0.92 -4.31", "Si 3.55 1.75 -4.31", "Si -1.88 -3.68 -4.31", "Si -0.60 0.47 -5.55", "Si 2.19 -2.32 -5.55"]}, "run_times": ["r²SCAN relaxation in VASP (176 atoms): 1,310 s on 32 vCPUs (Intel Xeon).", "single points of a free atom or molecule in VASP, in several spin states (r²SCAN) (1 atoms): 139 s on 16 vCPUs (AMD EPYC).", "a leg of a r²SCAN trajectory in VASP, 4 runs (177 atoms): 4,978 to 7,537 s each on 32 vCPUs (AMD EPYC, Intel Xeon).", "single points in VASP (r²SCAN, r²SCAN+rVV10, PBEsol, RPBE), 3 runs (176 to 177 atoms): 286 to 424 s each on 32 vCPUs (AMD EPYC, Intel Xeon).", "single points of a free atom or molecule in VASP, in several spin states (r²SCAN, r²SCAN+rVV10, PBEsol, RPBE) (1 atoms): 111 s on 16 vCPUs (AMD EPYC).", "r²SCAN relaxation in VASP, after an impact (176 atoms): 1,275 s on 32 vCPUs (AMD EPYC).", "single point in VASP (r²SCAN), 2 runs (176 atoms): 390 to 540 s each on 32 vCPUs (Intel Xeon).", "r²SCAN single point in VASP, with Bader's charges by critic2 (176 atoms): 283 s on 32 vCPUs (AMD EPYC).", "PBEsol relaxation in VASP (176 atoms): 765 s on 32 vCPUs (AMD EPYC).", "single points of a free atom or molecule in VASP, in several spin states (PBEsol) (1 atoms): 17 s on 16 vCPUs (AMD EPYC).", "a leg of a PBEsol trajectory in VASP, 2 runs (177 atoms): 6,396 to 7,250 s each on 32 vCPUs (AMD EPYC).", "PBEsol relaxation in VASP, after an impact (176 atoms): 1,405 s on 32 vCPUs (AMD EPYC).", "RPBE relaxation in VASP (176 atoms): 800 s on 32 vCPUs (AMD EPYC).", "single points of a free atom or molecule in VASP, in several spin states (RPBE) (1 atoms): 22 s on 16 vCPUs (AMD EPYC).", "a leg of a RPBE trajectory in VASP, 2 runs (177 atoms): 6,341 to 7,233 s each on 32 vCPUs (AMD EPYC).", "RPBE relaxation in VASP, after an impact (176 atoms): 846 s on 32 vCPUs (AMD EPYC)."]}